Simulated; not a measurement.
{"property": "segregation of a dopant, solute or vacancy to a planar fault", "host": "W", "host_structure": "bcc", "fault": "coherent twin boundary on (1 1 2)", "guest": "Mn on a site of W", "series": ["Guests on sites of W at the coherent twin boundary on (1 1 2) in bcc W"], "definition": "A segregation energy is that of the cell with the guest at a site, less that with it at the reference, 9.1 Å from the fault's middle. A negative one means that the fault binds the guest. The crystal is mirrored across the boundary.", "method": "r²SCAN, with plane waves and PAW, in a fixed periodic cell of 168 sites, in which the faults lie 18 Å apart and the guest 9.0 Å from its images. The learned potential PET-MAD, which knows no charge, relaxed 15 starts, with the guest or its neighbours pushed off each site. r²SCAN relaxed every atom, from each ideal site, keeping each start's symmetry, with each grain's centre held sideways, and also the joint centre of the two twin planes. The plane waves faded out smoothly about a cutoff of 480 eV, with Gaussian smearing of 0.2 eV, and energies are taken to zero width. It was relaxed on 4×4×1 k-points, and its energy is on 7×7×2. The DFT code's search for lower electronic states ran on each final structure, on the coarser mesh, and included magnetic ones. PBEsol and RPBE repeated the main sites as single points on r²SCAN's structures, at 360 and 360 eV. The structures were scaled by 0.995 for PBEsol and 1.009 for RPBE, which brings the pure host to that functional's own volume. There is no spin–orbit coupling, and no vibration or temperature. Neighbours are listed out to 3.35 Å, or to 1.22 times the nearest one's distance if that is more.", "known_errors": "These segregation energies haven't been checked against measurements. Wider or longer cells, or denser k-meshes, moved the energies of ten substitutional solutes in nonmagnetic elemental metals by 0.005 eV (5%) on average, and at most by 0.02. Larger cells weren't tried in compounds. A search with three times the starts and no symmetry changed one of 13 cases drawn at random, none of them an interstitial, by over 0.01 eV. That was Ni in TiN, by 0.06, which can leave its site in several directions. A metal's expansion is an estimate, corrected by the finer mesh's stress and a guessed stiffness, and can differ by 0.05 Å from its relaxed structure's.", "doubts": ["Some of these results are doubtful; see the notes after them."], "segregation_energy_on_the_site_nearest_the_fault's_middle_eV": {"r2SCAN": -0.032, "PBEsol": -0.033, "RPBE": -0.018}, "agreement": "The methods agree on the sign. They span 0.015, or 54% of their mean size.", "lowest_site_near_the_fault": {"height_ang": -1.37, "segregation_energy_eV": {"r2SCAN": -0.254, "PBEsol": -0.26, "RPBE": -0.233}}, "sites": [{"height_ang": 0.0, "segregation_energy_eV": {"r2SCAN": -0.032, "PBEsol": -0.033, "RPBE": -0.018}, "r2SCAN": {"without_the_guest": {"neighbours_ang": "2 W at 2.744, 6 W at 2.787, 4 W at 3.190, 2 W at 3.215", "bader_charge_e": 0.02}, "neighbours_ang": "1 W at 2.743, 2 W at 2.763, 1 W at 2.776, 4 W at 2.788, 4 W at 3.150, 2 W at 3.213", "move_off_the_site_ang": 0.03, "bader_charge_e": 0.36, "moment_muB": 3.16, "segregation_on_the_coarser_mesh_eV": -0.042}}, {"height_ang": -1.37, "segregation_energy_eV": {"r2SCAN": -0.254, "PBEsol": -0.26, "RPBE": -0.233}, "r2SCAN": {"without_the_guest": {"neighbours_ang": "1 W at 2.721, 2 W at 2.729, 3 W at 2.743, 2 W at 2.788, 1 W at 3.154, 2 W at 3.161, 2 W at 3.190", "bader_charge_e": -0.02}, "neighbours_ang": "2 W at 2.703, 1 W at 2.709, 1 W at 2.714, 1 W at 2.722, 1 W at 2.773, 2 W at 2.817, 1 W at 3.075, 2 W at 3.142, 2 W at 3.157", "move_off_the_site_ang": 0.05, "bader_charge_e": 0.32, "moment_muB": 3.13, "segregation_on_the_coarser_mesh_eV": -0.265}}, {"height_ang": -2.63, "segregation_energy_eV": {"r2SCAN": 0.03}, "r2SCAN": {"without_the_guest": {"neighbours_ang": "2 W at 2.729, 3 W at 2.743, 2 W at 2.752, 1 W at 2.785, 4 W at 3.163, 1 W at 3.172, 1 W at 3.215", "bader_charge_e": 0.0}, "neighbours_ang": "3 W at 2.732, 1 W at 2.739, 3 W at 2.750, 1 W at 2.787, 2 W at 3.131, 3 W at 3.139, 1 W at 3.207", "move_off_the_site_ang": 0.01, "bader_charge_e": 0.36, "moment_muB": 3.08, "segregation_on_the_coarser_mesh_eV": 0.014}}, {"height_ang": -7.81, "segregation_energy_eV": {"r2SCAN": 0.012}, "r2SCAN": {"without_the_guest": {"neighbours_ang": "7 W at 2.745, 1 W at 2.749, 6 W at 3.170", "bader_charge_e": 0.0}, "neighbours_ang": "8 W at 2.746, 2 W at 3.141, 4 W at 3.146", "move_off_the_site_ang": 0.0, "bader_charge_e": 0.37, "moment_muB": 3.12, "segregation_on_the_coarser_mesh_eV": 0.011}}, {"height_ang": -9.11, "role": "the reference", "stands_at_eV": 0.0, "r2SCAN": {"without_the_guest": {"neighbours_ang": "8 W at 2.745, 6 W at 3.169", "bader_charge_e": 0.0}, "neighbours_ang": "8 W at 2.747, 2 W at 3.140, 4 W at 3.145", "move_off_the_site_ang": 0.0, "bader_charge_e": 0.37, "moment_muB": 3.13}}], "relaxation_volume_at_the_reference_from_the_cell's_pressure_r2SCAN_ang3": -2.2, "clean_fault_r2SCAN": {"energy_mJ_per_m2": 827, "expansion_along_the_normal_ang": 0.09, "volume_for_each_site_ang3": 16.0}, "perfect_crystal_r2SCAN": {"space_group": "Im-3m (229)", "unstrained_cell_to_which_the_indices_refer": {"a_ang": 3.169, "b_ang": 3.169, "c_ang": 3.169, "alpha": 90.0, "beta": 90.0, "gamma": 90.0}, "bulk_modulus_at_fixed_shape_and_sites_GPa": 319}, "structures_r2SCAN": {"about": "The atoms are those nearest the guest, in Å from it, with z along the fault's normal.", "cell_ang": [[0.0, -8.963, 0.0], [8.233, 4.482, 0.0], [0.0, 0.0, 36.425]], "at_a_height_of_0.0_ang": ["Mn 0.000 0.000 0.000", "W -2.743 0.000 0.000", "W -0.864 0.000 -2.624", "W -0.864 0.000 2.624", "W 2.776 0.000 0.000", "W 0.965 -2.235 -1.359", "W 0.965 -2.235 1.359", "W 0.965 2.235 -1.359", "W 0.965 2.235 1.359", "W -1.769 2.228 -1.353", "W -1.769 2.228 1.353", "W -1.769 -2.228 -1.353", "W -1.769 -2.228 1.353", "W 1.861 0.000 -2.619", "W 1.861 0.000 2.619", "W -3.617 0.000 -2.629", "W -3.617 0.000 2.629", "W 0.033 4.482 0.000", "W 0.053 -2.241 -3.929", "W 0.053 -2.241 3.929", "W 0.053 2.241 -3.929", "W 0.053 2.241 3.929", "W 3.707 -2.238 -1.370", "W 3.707 -2.238 1.370", "W 3.707 2.238 -1.370", "W 3.707 2.238 1.370"], "at_the_reference": ["Mn 0.000 0.000 0.000", "W -0.918 0.000 -2.588", "W 2.746 0.000 0.000", "W 0.918 0.000 2.588", "W -2.746 0.000 0.000", "W -0.916 2.245 1.293", "W 0.916 2.245 -1.293", "W -0.916 -2.245 1.293", "W 0.916 -2.245 -1.293", "W -1.811 0.000 2.565", "W 1.811 0.000 -2.565", "W -1.818 2.224 -1.282", "W 1.818 2.224 1.282", "W -1.818 -2.224 -1.282", "W 1.818 -2.224 1.282", "W -3.655 -2.240 1.293", "W 3.655 2.240 -1.293", "W -3.655 2.240 1.293", "W 3.655 -2.240 -1.293", "W 0.007 2.240 3.879", "W -0.007 2.240 -3.879", "W 0.007 -2.240 3.879", "W -0.007 -2.240 -3.879", "W 0.000 -4.482 0.000", "W 3.664 0.000 2.583", "W -3.664 0.000 -2.583"]}, "notes_on_the_results": {"doubts": ["In PBEsol the largest moments at the main sites are 2.02, 1.92 and 1.77 μB, unlike r²SCAN's, so its energies are of another magnetic state."]}, "run_times": ["r²SCAN relaxation of the perfect crystal, in the DFT code (1 atoms): 11 s on 8 vCPUs (AMD EPYC).", "a search of a boundary's structures on the learned potential PET-MAD (28 atoms): 39 s on 16 vCPUs (Intel Xeon).", "r²SCAN relaxation of a fault, with single points of it and of the perfect crystal, in the DFT code (28 atoms): 978 s on 16 vCPUs (AMD EPYC).", "a search of a guest's sites and forms on the learned potential PET-MAD (168 atoms): 77 s on 16 vCPUs (AMD EPYC).", "r²SCAN runs of the wide cell without a guest, in the DFT code, 2 runs (168 atoms): 397 to 742 s each on 16 vCPUs (AMD EPYC, AMD EPYC 9755).", "r²SCAN relaxation and single point of a guest at one site, in the DFT code, 2 runs (168 atoms): 98 to 113 s each on one H100.", "r²SCAN relaxation and single point of a guest at one site, in the DFT code, 3 runs (168 atoms): 2,777 to 11,087 s each on 32 vCPUs (AMD EPYC, AMD EPYC 9755, Intel Xeon).", "PBEsol search for the perfect crystal's volume, in the DFT code (1 atoms): 5 s on 8 vCPUs (AMD EPYC).", "PBEsol single points on r²SCAN's structures, in the DFT code, 2 runs (168 atoms): 2,647 to 3,225 s each on 16 vCPUs (Intel Xeon).", "PBEsol single points on r²SCAN's structures, in the DFT code (168 atoms): 43 s on one H100.", "RPBE search for the perfect crystal's volume, in the DFT code (1 atoms): 5 s on 8 vCPUs (AMD EPYC).", "RPBE single points on r²SCAN's structures, in the DFT code (168 atoms): 1,700 s on 16 vCPUs (AMD EPYC).", "RPBE single points on r²SCAN's structures, in the DFT code, 2 runs (168 atoms): 42 to 46 s each on one H100."]}